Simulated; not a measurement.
{"formula": "Zr6Si2P", "space_group": "P-62m", "property": "plasma frequency and Fermi velocity", "method": {"name": "r²SCAN", "program": "The DFT code and BoltzTraP2 26.3.1", "known_error": "In our tests on 28 metals, its plasma frequencies missed the measured ones by 13% in the median and were mostly too high, most of all in the magnets Fe and FeSn, at 1.7 and 2.6 times the measured."}, "notes": ["BoltzTraP2 interpolated the bands from 108 irreducible k-points. The sums over the Fermi surface are at 300 K, without spin–orbit coupling. The plasma frequency is Drude's, unscreened. All electrons are taken to have one mean free path λ, which isn't calculated. Correlations that make electrons heavier are left out."], "structure": {"cell": {"a": 7.31, "c": 3.771}, "sites": [["Zr", "3f", 0.2542, 0, 0], ["Zr", "3g", 0.5964, 0, 0.5], ["Si", "2c", "1/3", "2/3", 0], ["P", "1b", 0, 0, 0.5]], "relaxed_in": "r²SCAN", "starting_structure": "a guess, made by putting other elements into a structure that a learned potential had relaxed, and scaling its cell"}, "values": {"plasma_frequency_eV": 2.39, "rms_fermi_velocity_1e5_m_per_s": 4.11, "resistivity_times_mean_free_path_1e-16_ohm_m2": 36.2, "lowest_plasma_frequency_eV": 1.67, "highest_plasma_frequency_eV": 3.39, "resistivity_times_mean_free_path_along_best_axis_1e-16_ohm_m2": 18.3, "resistivity_times_mean_free_path_along_worst_axis_1e-16_ohm_m2": 70.5}, "ground_state": {"method": "r²SCAN", "program": "dft", "energy_above_hull_meV_per_atom": 17, "magnetic_order": "none"}, "notes_on_the_results": {"notes": ["The plasma frequency is 1.67 eV in the ab plane and 3.39 along c, with a root mean square of 2.39. On their own k-mesh, these sums have 0.25 states per eV and atom at the Fermi level.", "The resistivity times λ is 70.5 × 10⁻¹⁶ Ω m² in the ab plane and 18.3 along c, with a harmonic mean of 36.2."]}, "run_times": {"this_property": ["r²SCAN single point with band energies, 2 runs (9 atoms, 396 k-points): 17 s (bands at 56 k-points) and 20 s (bands at 108 k-points) on 4 vCPUs (AMD EPYC).", "r²SCAN single point with band energies (9 atoms, 396 k-points, bands at 320 k-points): 14 s on 16 vCPUs (AMD EPYC).", "BoltzTraP2, band interpolation and Boltzmann transport, 2 runs (9 atoms): 4 s (5 bands, 56 irreducible k-points) and 4 s (6 bands, 108 irreducible k-points) on 4 vCPUs (AMD EPYC).", "Together these used 6.7 vCPU-minutes."]}}